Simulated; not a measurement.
{"formula": "AcBeH5", "space_group": "R-3c", "property": "orbital make-up of the electronic states", "method": {"name": "r²SCAN, with Löwdin's projections of the states", "program": "our DFT code", "known_error": "In our tests on 61 crystals, our DFT code and VASP agreed within 0.05 eV on a centre and 1 point on a share nine times in ten, but another choice of orbitals often changes a share by 10 to 60% of itself, and typically moves a centre by 0.1 eV, or by 0.3 for an early metal's d and 0.7 for a metal's p."}, "notes": ["Our DFT code projects the states on free atoms' orbitals, made orthogonal by Löwdin's method, and our own script averages over energy, so counts and shares are approximate.", "A shell's centre is the mean energy of the middle 80% of its filled states, over all its element's atoms, and its marks are the means around their 10% and 90% points. Its count includes its share of the bonds, so a formally empty shell has one too.", "Energies are from the valence-band top, and states are counted down to −12 eV, or −17 for Ac 6d. A shell may have gaps between its marks, so its centre is a mean and needn't be a level. Weight in a distant band can pull a mark far out, and the centre too.", "The shares of the highest filled and the lowest empty state are means over any states that are degenerate with them. Those within 0.3 eV can differ, since a flatter band nearby can outweigh that state.", "The rest of the states lies in shells that aren't named, such as most elements' outer s, or in no orbital, as between the atoms. Most metals' empty p shells aren't projected on, so their neighbours' counts and shares take in part of that weight.", "The d shell of Ac is wide enough to take in part of the neighbours' states, so its weight in the filled states can be too high.", "The f shell of Ac is empty in the free atom, so its count is mixed in from other states, and its weight in the filled states depends much on the projection.", "r²SCAN puts the empty f levels of Ac too low, so their share of the lowest empty states can be too high.", "The values leave out spin–orbit coupling.", "The remaining notes are on the crystal's structure and ground state.", "The gap in r²SCAN is typically 20 to 30% too narrow, by our tests."], "values": {"filled_shells": {"Ac 6d": {"electrons_per_atom": 1.7, "centre_eV": -3.04, "lower_mark_eV": -5.8, "upper_mark_eV": -0.8}, "Ac 5f": {"electrons_per_atom": 0.5, "centre_eV": -2.0, "lower_mark_eV": -4.5, "upper_mark_eV": -0.5}, "H 1s": {"electrons_per_atom": 1.0, "centre_eV": -2.9, "lower_mark_eV": -5.7, "upper_mark_eV": -0.7}}, "shares_within_0.3_eV_of_the_valence_band_top_percent": {"H 1s": 72, "Ac 5f": 17, "Ac 6d": 8, "the rest": 4}, "shares_within_0.3_eV_of_the_conduction_band_bottom_percent": {"Ac 6d": 68, "Ac 5f": 11, "H 1s": 4, "the rest": 16}, "shares_of_the_highest_filled_state_percent": {"H 1s": 77, "Ac 5f": 20, "the rest": 3}, "shares_of_the_lowest_empty_state_percent": {"Ac 6d": 74, "Ac 5f": 7, "H 1s": 4, "the rest": 15}}, "structure": {"cell": {"a": 4.435, "c": 24.276}, "sites": [["Ac", "6b", 0, 0, 0], ["Be", "6a", 0, 0, 0.25], ["H", "12c", 0, 0, 0.1801], ["H", "18e", 0.3238, 0, 0.25]], "relaxed_in": "r²SCAN", "starting_structure": "a guess, made by putting other elements into another crystal's structure, and relaxing or resizing it with learned potentials"}, "ground_state": {"method": "r²SCAN", "program": "our DFT code", "energy_above_hull_meV_per_atom": 0, "magnetic_order": "none"}, "run_times": {"this_property": ["Our DFT code, r²SCAN single point with density of states (14 atoms, 7×7×7 k-mesh, 15×15×15 k-mesh for the density of states): 12 s on 16 vCPUs (AMD EPYC)."]}}